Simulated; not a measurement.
{"formula": "Cs2CuF4", "space_group": "Cmce", "property": "effective masses", "method": {"name": "r²SCAN without spin–orbit coupling or phonons, as the bare bands' conductivity masses, averaged over each edge's carriers at 300 K", "program": "The DFT code and BoltzTraP2 26.3.1"}, "notes": ["A carrier's mass is the harmonic mean over directions.", "The distance to the next band is the least at one k-point, among the states within 0.1 eV of the edge.", "A density-of-states mass is that of one band with both spins which would hold as many carriers.", "The moments are held in their order, which a real crystal may have lost at 300 K. Another order, even of nearly the same energy, can halve or double a heavy mass.", "Values are capped at 50 mₑ. A heavier mass is only rough, and the interpolation's noise can make it far too light.", "Coordinates of k are in the reciprocal axes of the conventional cell.", "The remaining notes are on the crystal's structure and ground state.", "r²SCAN can choose the wrong magnetic order, or give one to a crystal that really has none."], "caution": "Some of these results are doubtful; see the notes after them.", "structure": {"cell": {"a": 14.016, "b": 6.243, "c": 6.243}, "sites": [["Cs", "8d", 0.3556, 0, 0], ["Cu", "4a", 0, 0, 0], ["F", "8d", 0.1368, 0, 0], ["F", "8f", 0, 0.2158, 0.2158]], "relaxed_in": "r²SCAN", "starting_structure": "a guess, made by putting other elements into another crystal's structure, and relaxing or resizing it with learned potentials"}, "values": {"electron_mass_mₑ": 16, "electron_masses_by_direction_mₑ": {"along c": 11, "along b": 11, "along a": "over 50"}, "electron_density_of_states_mass_mₑ": 18, "effective_density_of_conduction_states_at_300_K_per_cm3": 2e+21, "conduction_bottom_at": "zone-boundary point k = (1, 0, 0.5)", "distance_to_the_next_conduction_band_of_its_spin_eV": 0.0, "distance_to_the_conduction_bottom_of_the_other_spin_eV": 2.7, "hole_mass_mₑ": 8.0, "hole_masses_by_direction_mₑ": {"along b": 5.5, "along c": 5.5, "along a": "over 50"}, "hole_density_of_states_mass_mₑ": 10, "effective_density_of_valence_states_at_300_K_per_cm3": 8.1e+20, "valence_top_at": "near k = (0.04, 0.18, 0.02)", "distance_to_the_next_valence_band_of_its_spin_eV": 0.08, "distance_to_the_valence_top_of_the_other_spin_eV": 0.11}, "ground_state": {"method": "r²SCAN", "program": "dft", "energy_above_hull_meV_per_atom": 0, "magnetic_order": "ferromagnetic", "kind_of_order_is_decided_in_this_method": false}, "notes_on_the_results": {"notes": ["Electrons, whose edge lies at the zone-boundary point k = (1, 0, 0.5): 10.8 mₑ along c, 11.2 along b and 170 along a, with a harmonic mean of 15.9. Their density-of-states mass, that of one band with both spins which would hold as many carriers as all their valleys do, is 18.2 mₑ. Two bands of one spin meet at the edge, to within 5 meV. The other spin's edge lies about 2.70 eV higher.", "The valence band comes within 0.02 eV of its top at a point near k = (0, 0, 0.2) too.", "Holes, whose edge lies at a point near k = (0.04, 0.18, 0.02): 5.52 mₑ along b, 5.53 along c and 89 along a, with a harmonic mean of 8.04. Their band comes within 0.02 eV of that edge at a point near k = (0, 0, 0.2). Their density-of-states mass, that of one band with both spins which would hold as many carriers as all their valleys do, is 10.1 mₑ. At the edge's own wavevector, the next band of its spin lies 0.47 eV lower. Among the states within 0.1 eV of the edge, that vertical distance falls to about 0.08 eV. The other spin's edge lies about 0.11 eV lower.", "HSE06 puts the valence top at Γ, so the holes' masses may differ from these.", "The gap of these bands, 2.07 eV, is well under HSE06's, 5.11, but HSE06 can overstate the gaps of such compounds, so either may be the nearer.", "The remaining notes are on the crystal's structure and ground state.", "The magnetic order is undecided, since the lowest states are too close to rank with confidence.", "Without a U, the gap in r²SCAN of a compound with moments on an open d shell can be several times too narrow."], "on_the_method": {"known_error": "We have no test on magnets or on bands as narrow as its electrons' and holes', whose masses depend strongly on the functional, and whose real carriers often hop as small polarons."}}, "run_times": {"this_property": ["r²SCAN single point with band energies, 7 runs (14 atoms, 288 k-points, spin-polarised): from 16 s (bands at 2 k-points) to 50 s (bands at 320 k-points) on 16 vCPUs (AMD EPYC), summing to 3.5 min.", "BoltzTraP2, band interpolation and Boltzmann transport (14 atoms, 6 bands, 745 irreducible k-points): 18 s on 4 vCPUs (AMD EPYC).", "Together these used 58 vCPU-minutes."]}}